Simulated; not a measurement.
{"formula": "CsCr3Te5", "space_group": "C2/m", "property": "magnetic ground state among collinear orders", "method": {"name": "r²SCAN+rVV10", "program": "dft", "known_error": "On metals of V to Ni other than oxides and halides in our tests, it told rightly whether a magnet has a net moment or is an antiferromagnet in 82 of 96, made strong magnets' net moments 14% too large on average, and gave moments to 13 of 22 that have no magnetic order. Its competing phases and elements may have used any of our builds. Put on one zero, their energies agreed within 0.13 meV per atom in nine of ten, but about one magnetic run in fifty ended in another state."}, "notes": ["The moments are spins alone, and a site's is that within a sphere whose radius is about 0.4 of its atom's shortest bond.", "A label such as Cr1 counts that element's sites, in the structure's order.", "The values with spin–orbit coupling rest on a further run, with no atom moved and the spins started along c. All the others leave it out.", "The polarisation is averaged over about 0.1 eV.", "Moments that are too large can reverse the polarisation's sign, as they do in iron.", "In our tests, without rVV10, r²SCAN made most magnetic metals' net moments too large, a few by over half. A weak moment can be several times too large, and even a large one may not be real.", "r²SCAN's large moments on Cr made several metals' volumes over 5% too large in our tests."], "caution": "Some of these results are doubtful; see the notes after them.", "values": {"magnetic_order": "ferromagnetic", "kind_of_order_is_decided_in_this_method": false, "net_moment_μB_per_formula_unit": 9.0, "magnetisation_T": 0.41, "site_moments_μB": {"Cr1": 3.15, "Cr2": 3.24, "Cr3": 3.19, "Cr4": 3.22, "Te1": -0.17, "Te2": -0.17, "Te3": -0.2, "Te4": -0.16, "Te5": -0.16}, "spin_polarisation_at_fermi_level_percent": 91, "with_spin_orbit": {"sizes_of_spin_moments_μB": {"Cr": {"from": 3.16, "to": 3.27}, "Te": 0.17}, "net_spin_moment_μB_per_formula_unit": 9.1}, "without_it_on_the_same_k_points": {"sizes_of_spin_moments_μB": {"Cr": 3.2, "Te": 0.17}, "net_spin_moment_μB_per_formula_unit": 9.01}, "list_of_orders": [{"order": "parallel spins", "energy_meV_per_magnetic_atom": 0}, {"order": "spins opposed in all of the Cr3–Cr4 pairs at 3.23 Å, none of the Cr3–Cr3 pairs at 3.92 Å, none of the Cr2–Cr4 pairs at 3.94 Å, all of the Cr2–Cr3 pairs at 5.03 Å and all of the Cr3–Cr4 pairs at 5.16 Å", "energy_meV_per_magnetic_atom": 6.4}, {"order": "spins opposed in half of the Cr3–Cr4 pairs at 3.23 Å, half of the Cr3–Cr3 pairs at 3.92 Å, none of the Cr2–Cr4 pairs at 3.94 Å, half of the Cr2–Cr3 pairs at 5.03 Å and half of the Cr3–Cr4 pairs at 5.16 Å", "energy_meV_per_magnetic_atom": 14.3}]}, "structure": {"cell": {"a": 21.813, "b": 4.029, "c": 13.905, "beta": 122.34}, "sites": [["Cs", "4i", 0.2466, 0, 0.3416], ["Cr", "2a", 0, 0, 0], ["Cr", "2c", 0, 0, 0.5], ["Cr", "4i", 0.3361, 0, 0.1124], ["Cr", "4i", 0.4888, 0, 0.734], ["Te", "4i", 0.0765, 0, 0.8941], ["Te", "4i", 0.09, 0, 0.4139], ["Te", "4i", 0.2465, 0, 0.884], ["Te", "4i", 0.4203, 0, 0.8505], ["Te", "4i", 0.4223, 0, 0.3496]], "relaxed_in": "r²SCAN+rVV10", "starting_structure": "a guess, made by putting other elements into another crystal's structure, and relaxing or resizing it with learned potentials"}, "ground_state": {"method": "r²SCAN+rVV10", "program": "dft", "energy_above_hull_meV_per_atom": 0}, "notes_on_the_results": {"notes": ["By their coarse meshes of k-points, the list's energies can be several meV off.", "The magnetic order is undecided, since the lowest states are too close to rank with confidence. One of them has a net moment of 3.0 μB per formula unit, and the values are for another.", "This is the lowest state found from 30 collinear starts. The list's distances and energies, per Cr, are from rougher runs with fewer k-points, on the structure relaxed from parallel spins. With the two compared states relaxed and with the full k-points, the best other state lies 0.5 meV per Cr higher. The gap depends on the order: in r²SCAN+rVV10 and on the same k-points, another state, with a net moment of 3.0 μB per formula unit, has a gap of 0.26 eV. The list leaves out further states, from +21 up.", "The minority spin has a gap of 0.97 eV, with the Fermi level within 0.05 eV of its lower edge."]}}